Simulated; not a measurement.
{"reaction": "Rh(C2H4)Cp + HF → RhH(C2H4)CpF", "what": "Oxidative addition in the gas: the metal inserts into the F–H bond of HF.", "abbreviations": {"Cp": "cyclopentadienyl, C5H5"}, "about": "One reaction of two uncharged molecules in the gas. The first is a precursor for atomic layer or chemical vapour deposition, a fragment of one or the product of its earlier exchanges, and the other a co-reactant, etchant, by-product or radical that it may meet. Such reactions run where doses overlap, and are only analogues of those on a surface. The reaction was listed by rule, so the same pair may react faster in another way, and its molecules may never have been made. Each is taken as a monomer, though some, such as BH3 and many of Al's, dimerise. Formulas show which atoms are joined, and no multiple bonds.", "method": {"program": "PySCF 2.15.1, in Gaussian basis sets with density fitting. Elements beyond Kr have scalar-relativistic core potentials, and lighter ones no relativity.", "search": "The learned potential OrbMol-v2 searched each molecule's shapes, conformers and spins. It sought the path from random guesses with the bonds half made, and by drawing the free molecules together, and followed each saddle down on both sides. Isomers of one complex are taken to interconvert freely.", "structures": "The lowest few forms of each molecule and the lowest path's saddles were relaxed in ωB97X-D3(BJ), in def2-TZVP with def2-SVP on C and H. So were that path's intermediates, and the reactants' complex and the deepest one where the potential binds them by over 34 kJ/mol, in one whole spin. That functional also gave the harmonic vibrations (by finite differences), the dipoles, the Mayer bond orders and the Hirshfeld charges, whose free atoms are spherical, spin-restricted Hartree–Fock ones.", "energies": "Single points on those structures in def2-TZVPD, with no counterpoise correction. ωB97M-V is the main method, and each molecule has the spin that is lowest in it. Open shells are unrestricted, and so is a singlet saddle, pair's complex or molecule with a partly filled d shell, where ωB97X-D3(BJ) finds that lower. Those states were tested for stability only in that functional, from which the others start. The d⁰ molecules of Cr, Ru and Os were tested too, unless a doubt says otherwise, but are taken as open shells only where all four functionals prefer that by 8 kJ/mol or more, since exact exchange favours it. Other singlet molecules are restricted and untested. r²SCAN has no exact exchange, and usually puts barriers too low. Spin–orbit coupling is left out, but for the levels of free O, OH and halogen atoms, which are from separate first-order PBE0 runs in our DFT code.", "CCSD(T)": "On restricted Hartree–Fock orbitals with a frozen core, in def2-TZVPP, plus MP2's change on going to def2-QZVPP. It isn't extrapolated to a complete basis. Transition metals' outer s and p shells, and the d shells of Ga to Br and In to I, are correlated in these valence bases with no counterpoise correction, which overbinds their saddles and complexes (by up to 26 kJ/mol, or 39%, in a few tests in MP2).", "thermal_terms": "Ideal gases at 1 bar, of rigid rotors with unscaled harmonic vibrations, each in one conformer. The entropy of modes under about 100 cm⁻¹ is damped by Grimme's formula. All the methods share these terms.", "rates": "Transition-state theory from the free reactants over each saddle, with Eckart's tunnelling. That is in series with their meeting, as hard spheres 5 Å across, and with the products' parting, by detailed balance with such a meeting (or for a single product, with its falling apart at kT/h). They're forward rates, in the limit of high pressure, with any complex in a steady state. An error of 10 kJ/mol changes one eightfold at 300 °C. The shared entropies' error can be tenfold too, and isn't in the spread."}, "known_errors": ["Against measurements on small molecules, ωB97M-V missed three of our five marks. Its reaction enthalpies are off by 7 kJ/mol on average (8%) in 27 cases with no transition metal, which passed, and by 20 (24%) in 14 with one, which missed. Its 16 rates of abstraction are off threefold on average, which passed. Its 12 other rates are off twentyfold, and their changes between like cases by 106%, which missed. The worst are its only two of transition metals: Ti(NMe2)4 with NH3 is ten million times too slow, for no known reason, and Fe(CO)4 with H2, which changes spin, 20,000 times too fast. Its 20 activation energies are off by 7 kJ/mol (42%), which missed. In that order CCSD(T), which lacks that Ti case, is off by 6%, 16%, elevenfold, eightfold and 21%. Four more cases have no calculated rate. Nearly all the rates are of silanes and germanes, and none is of Mo, W, Ru, Rh or Ir, nor of an exchange between centres, a silylation, an addition to an oxo or a transfer of O.", "In 47 random cases with a rate, most of them small, a separate search from other random starts gave one over ten times higher in 1 (2%), by 300,000 times, and over ten times lower in 2.", "DFT refines only the potential's lowest saddle for a stage, unless that fails. "], "molecules": {"Rh(C2H4)Cp": {"spin": "singlet", "other_spins_over_it_kJ_mol": {"triplet": {"ωB97M-V": 27.5, "PW6B95-D3(BJ)": 28.3, "PBE0-D3(BJ)": 26.4, "r²SCAN-D4": 26.0}}, "charges_e": ["Rh +0.31"], "dipole_D": 0.88, "symmetry_number": 1}, "HF": {"spin": "singlet", "reacting_bonds": ["F–H 0.93 Å, order 0.97"], "charges_e": ["F -0.22"], "dipole_D": 1.9, "symmetry_number": 1}, "RhH(C2H4)CpF": {"spin": "singlet", "reacting_bonds": ["Rh–F 1.97 Å, order 0.62", "Rh–H 1.53 Å, order 0.82"], "charges_e": ["Rh +0.41"], "dipole_D": 4.79, "symmetry_number": 1}}, "the_parted_bond_in_the_product": "F–H 2.34 Å, order 0.00", "reaction_enthalpy_at_298_K_kJ_mol": {"ωB97M-V": -48.9, "PW6B95-D3(BJ)": -44.2, "PBE0-D3(BJ)": -45.6, "r²SCAN-D4": -80.3, "CCSD(T)": -45.8, "range": "36.1 kJ/mol, 68% of their mean size", "signs": "agree"}, "of_which_zero_point_kJ_mol": 8.4, "reaction_entropy_at_298_K_J_mol_K": -141.6, "ωB97M-V_reaction_free_energy_at_1_bar_kJ_mol": {"100 °C": 4.1, "200 °C": 18.4, "300 °C": 32.8, "400 °C": 47.1}, "paths": [{"whole_spin": "singlet", "tries": 208, "path": "The lowest found. A lower one may exist.", "stages": [{"imaginary_mode_cm-1": "1097i", "enthalpy_over_the_free_reactants_at_298_K_kJ_mol": {"ωB97M-V": 21.4, "PW6B95-D3(BJ)": 22.8, "PBE0-D3(BJ)": 17.8, "r²SCAN-D4": -13.9, "CCSD(T)": 21.9, "range": "36.7 kJ/mol, 188% of their mean size", "signs": "differ"}, "of_which_zero_point_kJ_mol": 0.8, "entropy_at_298_K_J_mol_K": -141.3, "parting": ["F–H 1.35 Å, order 0.32"], "forming": ["Rh–F 2.10 Å, order 0.36", "Rh–H 1.58 Å, order 0.58"], "charge_on_the_first_reactants_atoms_e": 0.24, "structure_Å": "Rh 0.00 0.00 0.00; C -1.34 0.23 -1.60; H -0.80 0.07 -2.53; H -1.88 1.18 -1.51; C -1.74 -0.89 -0.83; H -1.55 -1.90 -1.21; H -2.58 -0.81 -0.13; C 1.39 1.56 0.98; H 2.33 1.90 0.54; C 1.24 0.37 1.80; H 2.05 -0.28 2.12; C -0.12 0.26 2.17; H -0.56 -0.49 2.81; C -0.83 1.30 1.47; H -1.90 1.50 1.54; C 0.14 2.16 0.82; H -0.08 3.05 0.24; F 1.10 -1.29 -1.24; H 0.32 -1.53 -0.17"}], "lowest_complexes_found": [{"what": "the reactants' complex", "enthalpy_over_the_free_reactants_at_298_K_kJ_mol": {"ωB97M-V": -27.9, "PW6B95-D3(BJ)": -23.9, "PBE0-D3(BJ)": -23.0, "r²SCAN-D4": -32.6, "range": "9.6 kJ/mol, 36% of their mean size", "signs": "agree"}, "entropy_at_298_K_J_mol_K": -113.6, "parting": ["F–H 0.94 Å, order 0.90"], "forming": ["Rh–F 2.39 Å, order 0.17", "Rh–H 2.42 Å, order 0.00"], "charge_on_the_first_reactants_atoms_e": -0.08}]}], "rates": {"°C": [100, 200, 300, 400], "log10_rate_constant_cm3_per_molecule_and_s": {"ωB97M-V": [-16.4, -15.8, -15.3, -14.9], "PW6B95-D3(BJ)": [-16.6, -15.9, -15.4, -15.0], "PBE0-D3(BJ)": [-15.9, -15.4, -14.9, -14.6], "r²SCAN-D4": [-11.9, -12.1, -12.2, -12.3], "CCSD(T)": [-16.5, -15.8, -15.3, -14.9], "range": [4.7, 3.8, 3.2, 2.7]}, "ωB97M-V_log10_chance_per_collision": [-7.2, -6.5, -6.1, -5.7], "ωB97M-V_limited_at_300_°C_by": "a saddle", "ωB97M-V_tunnelling_factor_at_the_highest_saddle": [2.2, 1.6, 1.4, 1.3]}, "doubts": ["A single product has to lose its energy in collisions, so at a reactor's low pressure the rate can be far lower, or the product may fall apart in another way."], "run_times": ["search over shapes, conformers and spins, with the learned potential OrbMol-v2, 3 runs (2 to 19 atoms): 12 to 150 s each on 4 vCPUs (AMD EPYC, Intel Xeon).", "ωB97X-D3(BJ) relaxations and vibrations, and single points in four functionals, in PySCF, 2 runs (17 to 19 atoms): 2,237 to 3,222 s each on 8 vCPUs (AMD EPYC).", "ωB97X-D3(BJ) relaxations and vibrations, and single points in four functionals, in PySCF (2 atoms): 10 s on 4 vCPUs (AMD EPYC).", "search for a reaction's path, with the learned potential OrbMol-v2, 2 runs (19 atoms): 413 to 489 s each on 16 vCPUs (AMD EPYC, Intel Xeon).", "ωB97X-D3(BJ) saddle search and vibrations, and single points in four functionals, in PySCF (19 atoms): 1,957 s on 8 vCPUs (Intel Xeon).", "ωB97X-D3(BJ) relaxation of a complex, its vibrations, and single points in four functionals, in PySCF (19 atoms): 3,434 s on 8 vCPUs (AMD EPYC).", "CCSD(T) in a triple-zeta basis, and MP2 in that and a quadruple-zeta one, in PySCF, 3 runs (17 to 19 atoms): 5,157 to 8,841 s each on 32 vCPUs (AMD EPYC, Intel Xeon).", "CCSD(T) in a triple-zeta basis, and MP2 in that and a quadruple-zeta one, in PySCF (2 atoms): 4 s on 4 vCPUs (AMD EPYC)."]}